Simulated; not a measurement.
{"formula": "LaRhPtGe2", "space_group": "P4/nmm", "property": "orbital make-up of the electronic states", "method": {"name": "r²SCAN, with Löwdin's projections of the states", "program": "our DFT code", "known_error": "In our tests on 61 crystals, our DFT code and VASP agreed within 0.05 eV on a centre and 1 point on a share nine times in ten, but another choice of orbitals often changes a share by 10 to 60% of itself, and typically moves a centre by 0.1 eV, or by 0.3 for an early metal's d and 0.7 for a metal's p."}, "notes": ["Our DFT code projects the states on free atoms' orbitals, made orthogonal by Löwdin's method, and our own script averages over energy, so counts and shares are approximate.", "A shell's centre is the mean energy of the middle 80% of its filled states, over all its element's atoms, and its marks are the means around their 10% and 90% points. Its count includes its share of the bonds, so a formally empty shell has one too.", "Energies are from the Fermi level, and states are counted down to −12 eV, or −17 for La 5d, Ge 4s and Ge 4p. A shell may have gaps between its marks, so its centre is a mean and needn't be a level. Weight in a distant band can pull a mark far out, and the centre too.", "Densities of states are of both spins, and are converged to about 5%, except beside narrow peaks and in dips. Those at the Fermi level are averaged over about 0.1 eV, so beside a steep edge they take in its tail.", "The rest of the states lies in shells that aren't named, such as most elements' outer s, or in no orbital, as between the atoms. Most metals' empty p shells aren't projected on, so their neighbours' counts and shares take in part of that weight.", "The d shell of La is wide enough to take in part of the neighbours' states, so its weight in the filled states and at the Fermi level can be too high.", "The f shell of La is empty in the free atom, so its count is mixed in from other states, and its weight in the filled states and at the Fermi level depends much on the projection.", "These states are calculated without spin–orbit coupling, which would split Pt 5d."], "values": {"filled_shells": {"La 5d": {"electrons_per_atom": 2.1, "centre_eV": -2.89, "lower_mark_eV": -8.2, "upper_mark_eV": -0.4}, "La 4f": {"electrons_per_atom": 0.2, "centre_eV": -2.18, "lower_mark_eV": -5.5, "upper_mark_eV": -0.4}, "Rh 4d": {"electrons_per_atom": 8.4, "centre_eV": -2.92, "lower_mark_eV": -4.7, "upper_mark_eV": -1.5}, "Pt 5d": {"electrons_per_atom": 8.9, "centre_eV": -4.11, "lower_mark_eV": -6.0, "upper_mark_eV": -2.2}, "Ge 4s": {"electrons_per_atom": 1.4, "centre_eV": -9.17, "lower_mark_eV": -10.9, "upper_mark_eV": -3.2}, "Ge 4p": {"electrons_per_atom": 2.7, "centre_eV": -3.69, "lower_mark_eV": -6.4, "upper_mark_eV": -0.8}}, "states_at_the_fermi_level_per_eV_per_atom": 0.39, "mean_states_per_eV_per_atom_in_ranges_from_the_fermi_level": {"−1.5 to 0 eV": 0.47, "−0.3 to 0 eV": 0.37, "0 to 0.3 eV": 0.51, "0 to 1.5 eV": 0.47}, "shares_at_the_fermi_level_percent": {"Ge 4p": 27, "La 5d": 27, "Rh 4d": 23, "Pt 5d": 9, "Ge 4s": 4, "La 4f": 3, "the rest": 5}, "states_at_the_fermi_level_per_eV_per_atom_of_its_element": {"La 5d": 0.54, "La 4f": 0.06, "Rh 4d": 0.45, "Pt 5d": 0.18, "Ge 4s": 0.042, "Ge 4p": 0.27}}, "structure": {"origin_choice": 2, "cell": {"a": 4.311, "c": 10.227}, "sites": [["La", "2c", 0.25, 0.25, 0.2539], ["Rh", "2a", 0.75, 0.25, 0], ["Pt", "2c", 0.25, 0.25, 0.6289], ["Ge", "2b", 0.75, 0.25, 0.5], ["Ge", "2c", 0.25, 0.25, 0.8761]], "relaxed_in": "r²SCAN", "starting_structure": "a guess, made by putting other elements into another crystal's structure, and relaxing or resizing it with learned potentials"}, "ground_state": {"method": "r²SCAN", "program": "our DFT code", "energy_above_hull_meV_per_atom": 0, "magnetic_order": "none"}, "notes_on_the_results": {"notes": ["Within 1.5 eV of the Fermi level the density of states, per eV and atom and averaged over about 0.1 eV, is highest (0.73) at +0.35 eV. It stays above half of that from −0.13 to +0.93 eV. Within 1.5 eV of the Fermi level it is lowest (0.33) at +1.25 eV."]}, "run_times": {"this_property": ["Our DFT code, r²SCAN single point with density of states (10 atoms, 256 k-points, 1,575-point k-mesh for the density of states): 19 s on 16 vCPUs (AMD EPYC)."]}}